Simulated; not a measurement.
{"formula": "Cs2Sn2Ge2O7", "space_group": "P-3m1", "property": "band gap", "method": {"name": "HSE06, without phonons or spin–orbit coupling, but for the values that name the coupling", "program": "dft", "known_error": "In our tests on 31 oxides and halides of Zn, Cd, Ga, In, Ge, Sn or Sb, HSE06's gap was nearly always narrower than the measured one, by 0.55 eV on average."}, "notes": ["HSE06's band edges were sought on its k-mesh, at points where the ground state's bands lie at or near their edges, and where its own levels pointed to a narrower gap. So a place that symmetry doesn't fix is usually taken from those bands, and is only rough.", "The change that spin–orbit coupling makes to the gap is from HSE06 made self-consistent with it.", "Coordinates of k are in the reciprocal axes of the conventional cell."], "structure": {"cell": {"a": 5.809, "c": 8.692}, "sites": [["Cs", "2d", "1/3", "2/3", 0.4029], ["Sn", "2d", "1/3", "2/3", 0.8761], ["Ge", "2c", 0, 0, 0.2014], ["O", "1a", 0, 0, 0], ["O", "6i", 0.1649, 0.8351, 0.7335]], "relaxed_in": "r²SCAN", "starting_structure": "a guess, made by putting other elements into another crystal's structure, and relaxing or resizing it with learned potentials"}, "values": {"band_gap_eV": 3.68, "gap_type": "indirect", "valence_top_at": "near k = (0.14, 0.06, 0)", "conduction_bottom_at": "K", "least_direct_gap_eV": 4.12, "least_direct_gap_at": "near k = (0.31, 0.31, 0)", "band_gap_with_spin_orbit_eV": 3.68, "least_direct_gap_with_spin_orbit_eV": 4.11}, "ground_state": {"method": "r²SCAN", "program": "dft", "energy_above_hull_meV_per_atom": 0, "band_gap_eV": 3.17, "band_gap_with_spin_orbit_eV": 3.16, "magnetic_order": "none"}, "run_times": {"this_property": ["HSE06 single point with band energies, 2 runs (13 atoms): 12 s (18 k-points, bands at 2 k-points) and 13 s (36 k-points, bands at 7 k-points) on 16 vCPUs (AMD EPYC).", "HSE06+SOC single point with band energies (13 atoms, 18 k-points, bands at 2 k-points): 68 s on 16 vCPUs (AMD EPYC).", "Together these used 25 vCPU-minutes."]}}